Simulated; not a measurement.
{"property": "local vibrational modes of a defect", "host": "cubic BN", "formula": "BN", "defect": "C on a site of B paired with a vacancy of B", "symbol": "C_B–v_B", "charge": "-2", "space_group_of_the_host": "F-43m", "series": ["Local modes of C on a site of B paired with another defect, in cubic BN", "Local modes of C_B–v_B in cubic BN, by charge", "Local modes of C_B–v_B(-2) across hosts"], "method": "Every value is calculated by DFT, and not measured, in the plane-wave PAW program VASP 6.6.1, and is in the meta-GGA r²SCAN unless it's under another method's name. The cell has 96 sites, on the lattice of r²SCAN in our DFT code, with one mean-value k-point, a cutoff of 500 eV and the PAW files B_GW, C_GW_new and N_GW_new. Its charge has a uniform background, and its forces no correction for that. Each run began with a rough one in PBEsol, from neutral atoms, whose mismatch in charge can set off a BRMIX warning there. The form and spin that it starts from were the lowest at this charge in HSE06, in a search of many sites, shapes and spins in our DFT code, on an earlier build, in which this charge is stable for some Fermi levels. That leaves out states whose carrier spreads into the host's bands. Such a search misses a lower form in about 4% of cases. r²SCAN relaxed that start, and moved the light atom (C#1) by ±0.02 Å along three axes. The other force constants began as the perfect supercell's in r²SCAN, with guessed springs for new bonds. Those that a local mode needs were then calculated, by further moves along it, until at least 95% of it lay along calculated moves. That analysis is by our own code. To compare methods, the screened hybrid HSE06 and the GGAs PBEsol and RPBE were each set to relax the defect in that cell, and to move one light atom there along its stiffest axis. All keep that one lattice. Each method's own would change its values. There is no dispersion term, spin–orbit coupling, temperature or zero-point expansion of the lattice.", "lab_check": "For modes of heavier atoms, r²SCAN passed a check against 45 measured lines in semiconductors, with none in an oxide. It found no mode for one. Its harmonic values of the rest were 2.0% off on average and 9% at worst, and its changes between defects in one host were 8% off, with the right sign in 269 of the 270 that were over 3%. HSE06 was about 2% off, and PBEsol and RPBE 3 to 4% too low. Over both H and heavier atoms, 45 isotope shifts were 4.6% off. Most of the measured lines were read in abstracts, reviews and tables, and no mode in a gap of the host's bands was among them.", "known_error": "In 95 defects in oxides, nitrides and other crystals with wide gaps, a cell of about twice this size changed local modes by 0.5% on average and 2.6% at most, but for one that relaxed otherwise. A 2×2×2 k-mesh changed those of about 120 defects by 0.2% on average and 3% at most. Harder PAW files at 950 eV changed 115 defects' modes by 0.5% on average and 7% at most. Moving every atom changed three defects' by at most 0.2%. A mode near a band's edge can count as local in one cell and not in another, and one can be missed if it's weakly localised, above all in a gap, or if it lies mostly on a displaced neighbour. Under 1,000 cm⁻¹ HSE06's values, which come from its forces, are now and then rough. ", "definitions": "A local mode here lies outside the perfect crystal's phonon bands (over 1% above their top, or in a gap and 2.5% clear of them), and has at least 30% of its kinetic energy on the light atoms and their neighbours. The defect's other atoms may have modes of their own, which are given apart, and only where they were calculated and lie over 2% above the bands. The point group is that of the atoms within about 3 Å of the defect, to 0.05 Å. Modes that it makes degenerate are given as one, at their mean, since the cell's shape and its k-points can split them, and can lower the point group too. Wavenumbers are harmonic unless they're called anharmonic, and are for each element's commonest isotope. Whether a mode shows in infrared absorption or Raman scattering isn't calculated. A light atom's force constants and own wavenumbers are with every other atom held, along its three principal axes, and aren't lines of a spectrum. Its quartiles are those of the wavenumbers among which its kinetic energy along that axis is shared once all atoms move. Inside the host's bands these are rough, since they rest mostly on the perfect crystal's force constants, and are no sharp lines. A small v is a vacancy.", "structure_in_r²SCAN": {"shape": "One C lies on a 4-fold site of B, with 4 N at 1.39 to 1.56 Å. A 4-fold site of B is empty, 2.52 Å from the C.", "point_group": "Cs", "atoms_Å": {"C#1": "0.000 0.000 0.000", "N#2": "-0.883 -0.760 0.760", "N#3": "0.907 0.895 0.851", "N#4": "0.908 -0.852 -0.896", "N#5": "-0.834 0.930 -0.931"}, "largest_force_left_eV/Å": 0.004}, "electrons_in_r²SCAN": {"net_spin_μB": 0, "least_gap_within_one_spin_at_the_k_point_eV": 3.95, "energies_of_other_net_spins_above_it_unrelaxed_eV": {"2 μB": 4.18}}, "top_of_the_host's_phonon_bands_in_r²SCAN": "1312 cm⁻¹, from the force constants of a perfect cell of 216 sites. Those lack the long-range field of the longest longitudinal optical waves, which may lie higher, or in a gap. Without that field a gap among the optical bands can also close, and a mode in it then isn't listed.", "local_modes": "In r²SCAN none was found about C#1, whose motion is shared among the host's own modes, or only weakly localised.", "light_atoms_in_r²SCAN": [{"atom": "C#1", "neighbours_Å": {"N#2": 1.391, "N#3": 1.532, "N#4": 1.533, "N#5": 1.558}, "principal_axes": [{"axis": "-0.78 -0.44 0.44", "force_constant_eV/Å²": 47.7, "own_wavenumber_cm⁻¹": 1040, "quartiles_cm⁻¹": [700, 1140, 1240]}, {"axis": "0.00 0.70 0.71", "force_constant_eV/Å²": 37.0, "own_wavenumber_cm⁻¹": 916, "quartiles_cm⁻¹": [710, 900, 1100]}, {"axis": "-0.62 0.56 -0.55", "force_constant_eV/Å²": 28.5, "own_wavenumber_cm⁻¹": 803, "quartiles_cm⁻¹": [630, 780, 860]}]}], "own_wavenumber_of_C#1_along_its_stiffest_axis": {"by_method_cm⁻¹": {"r²SCAN": 1040, "HSE06": 1059, "PBEsol": 1035, "RPBE": 1031}, "methods'_range_as_%_of_their_mean": 2.7}, "bonds_by_method_Å": {"C#1–N#2": {"r²SCAN": 1.391, "HSE06": 1.395, "PBEsol": 1.391, "RPBE": 1.394}}, "host_crystal": {"primitive_cell_Å": ["1.8049 -1.8049 0.0000", "-1.8049 0.0000 -1.8049", "1.8049 1.8049 0.0000"], "supercell_matrices": {"96 sites": [[2, -2, 0], [4, 3, 3], [-2, 1, 3]]}}, "run_times": ["r²SCAN relaxation, force constants and local modes, in VASP, in the small cell (95 atoms): 631 s on 16 vCPUs (AMD EPYC).", "HSE06 relaxation and displacements, in VASP, in the small cell (95 atoms): 746 s on 16 vCPUs (AMD EPYC).", "PBEsol relaxation and displacements, in VASP, in the small cell (95 atoms): 107 s on 16 vCPUs (AMD EPYC).", "RPBE relaxation and displacements, in VASP, in the small cell (95 atoms): 183 s on 16 vCPUs (AMD EPYC).", "r²SCAN single point at another spin, in VASP, in the small cell (95 atoms): 140 s on 16 vCPUs (AMD EPYC)."]}